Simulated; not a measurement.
{"title": "Ordered monolayers of R–SH (R = dodecyl) on bare Ru(0001)", "method": "Plane-wave PAW DFT in VASP 6.6.1, at 0 K with no vibrations. rev-vdW-DF2 relaxed the structures, and r²SCAN+rVV10, optB88-vdW and BEEF-vdW are single points on those. The three vdW-DFs use VASP's recommended PAW datasets at 500 eV, and r²SCAN+rVV10 harder ones at 600 eV. The single points have real-space projectors, a dipole correction and on a metal a finer mesh of k-points than the relaxations. Smearing is Gaussian, of 0.15 eV on a metal and otherwise 0.03, and energies are extrapolated to none. At each density, rigid molecules with extended chains were packed from random starts, the learned potential PET-MAD-S with D3 relaxed and varied the best of those, and DFT relaxed the lowest few. The free molecule is the lowest of up to four conformers, with its chain extended.", "known_errors": "This kind of calculation missed our marks against measured monolayers, each of which was compared at its measured density, or else at the one with the lowest energy per molecule. For 33 layers the change of work function was off by 0.5 to 0.6 eV (69 to 87%, by the functional), mostly too negative, which is about as poor as guessing one value. Only 8 of those were measured from a clean face, and there rev-vdW-DF2 was off by 0.4 eV (56%). The tilts of 22 were off by 23° (109%), mostly too large. The thicknesses of 13 were off by 18%, and the densities of 18 by 19%, both mostly too small. The energies are unchecked. A second, harder search of 55 random layers found a packing over 0.1 eV lower for 3 of them, by up to 0.3 eV (16%). It moved their changes of work function, which depend strongly on the packing, by about 0.14 eV (12%) on average, and by up to 1.6 eV. Finer k-points moved 16 layers' energies by at most 0.02 eV (0.3% on average). The layer is a perfect crystal with at most three molecules in its cell, on a flat face. So small a cell can space the heads unevenly, which overstates a layer's crowding. A real layer has disordered chains, domains and pinholes, and may rebuild the face, as thiolates do on Cu, Ag and Au by binding adatoms. The search started from the stated form of the head, with acidic protons free to move, so another form may be lower. No barrier to forming the layer, or to its falling apart, was calculated. The energies leave out the entropy that a gas loses on binding, and any solvent, so they don't by themselves say which density forms. ", "face": {"name": "bare Ru(0001)", "made": "The slab was cut from the bulk crystal, with 4 atomic layers. The lowest 2 are held at the bulk's places. It keeps the lattice constants of r²SCAN+rVV10, and was relaxed again in each layer's own cell."}, "molecule": {"formula": "C₁₂H₂₆S", "smiles": "SCCCCCCCCCCCC", "R": "dodecyl"}, "equation": "R–SH → RS* + ½ H₂", "notation": "* marks what is on the face, and a negative energy is downhill from the clean face and the gas. A tilt is from the face's normal, and the thickness runs from the clean face's highest atom to each molecule's highest, both other than H, and is averaged over the cell's molecules. The change of work function is that of the vacuum level over the face, against that under the slab.", "layers": [{"molecules_per_nm²": 5.29, "area_per_molecule_Å²": 18.9, "molecules_in_the_cell": 1, "k_points": "10×10", "energy_of_the_equation_per_molecule_eV": {"rev-vdW-DF2": -3.06, "r²SCAN+rVV10": -3.21, "optB88-vdW": -3.32, "BEEF-vdW": -2.62}, "energy_per_area_in_rev-vdW-DF2_eV_per_nm²": -16.2, "change_of_work_function_eV": {"rev-vdW-DF2": -2.48, "r²SCAN+rVV10": -2.46, "optB88-vdW": -2.41, "BEEF-vdW": -2.26}, "work_function_of_the_clean_slab_eV": {"rev-vdW-DF2": 5.35, "r²SCAN+rVV10": 5.16, "optB88-vdW": 5.31, "BEEF-vdW": 5.23}, "tilt_of_each_tail_degrees": [2], "thickness_Å": 17.4, "gauche_bonds_within_the_cell's_tails": 0, "each_molecule's_bonds_to_the_face_Å": ["S–Ru 2.32, S–Ru 2.35, S–Ru 2.36"], "packings_relaxed_with_the_potential": 53, "DFT's_other_packings_above_it_eV_per_molecule": [0.04, 0.06]}, {"molecules_per_nm²": 4.54, "area_per_molecule_Å²": 22.0, "molecules_in_the_cell": 2, "k_points": "5×9", "energy_of_the_equation_per_molecule_eV": {"rev-vdW-DF2": -3.13, "r²SCAN+rVV10": -3.33, "optB88-vdW": -3.43, "BEEF-vdW": -2.45}, "energy_per_area_in_rev-vdW-DF2_eV_per_nm²": -14.2, "change_of_work_function_eV": {"rev-vdW-DF2": -2.02, "r²SCAN+rVV10": -2.01, "optB88-vdW": -1.98, "BEEF-vdW": -1.83}, "work_function_of_the_clean_slab_eV": {"rev-vdW-DF2": 5.34, "r²SCAN+rVV10": 5.16, "optB88-vdW": 5.32, "BEEF-vdW": 5.23}, "tilt_of_each_tail_degrees": [39, 40], "thickness_Å": 14.0, "gauche_bonds_within_the_cell's_tails": 0, "each_molecule's_bonds_to_the_face_Å": ["S–Ru 2.36, S–Ru 2.38, S–Ru 3.02", "S–Ru 2.30, S–Ru 2.31, S–Ru 2.33"], "packings_relaxed_with_the_potential": 80, "DFT's_other_packings_above_it_eV_per_molecule": [0.04, 0.08]}, {"molecules_per_nm²": 3.97, "area_per_molecule_Å²": 25.2, "molecules_in_the_cell": 1, "k_points": "8×9", "energy_of_the_equation_per_molecule_eV": {"rev-vdW-DF2": -3.13, "r²SCAN+rVV10": -3.3, "optB88-vdW": -3.45, "BEEF-vdW": -2.48}, "energy_per_area_in_rev-vdW-DF2_eV_per_nm²": -12.4, "change_of_work_function_eV": {"rev-vdW-DF2": -1.53, "r²SCAN+rVV10": -1.52, "optB88-vdW": -1.49, "BEEF-vdW": -1.35}, "work_function_of_the_clean_slab_eV": {"rev-vdW-DF2": 5.34, "r²SCAN+rVV10": 5.17, "optB88-vdW": 5.32, "BEEF-vdW": 5.23}, "tilt_of_each_tail_degrees": [46], "thickness_Å": 12.7, "gauche_bonds_within_the_cell's_tails": 0, "each_molecule's_bonds_to_the_face_Å": ["S–Ru 2.35, S–Ru 2.36, S–Ru 3.04"], "packings_relaxed_with_the_potential": 58, "DFT's_other_packings_above_it_eV_per_molecule": [0.07, 0.07]}], "between_the_densities": {"molecules_per_nm²_with_the_lowest_energy_per_molecule": {"rev-vdW-DF2": 3.97, "r²SCAN+rVV10": 4.54, "optB88-vdW": 3.97, "BEEF-vdW": 5.29}, "one_density_is_within_0.05_eV_of_the_lowest_in_every_method": false, "energy_of_each_added_molecule_eV": {"from 3.97 to 4.54 per nm²": {"rev-vdW-DF2": -3.1, "r²SCAN+rVV10": -3.6, "optB88-vdW": -3.3, "BEEF-vdW": -2.2}, "from 4.54 to 5.29 per nm²": {"rev-vdW-DF2": -2.7, "r²SCAN+rVV10": -2.5, "optB88-vdW": -2.7, "BEEF-vdW": -3.7}}, "note": "An added molecule's energy is a small difference between two layers, which magnifies their errors several times."}, "structure_of_one_layer": {"molecules_per_nm²": 4.54, "cell_Å": [[-9.44, 2.336, 0.0], [0.0, -4.671, 0.0], [0.0, 0.0, 42.0]], "atoms_Å": ["Ru -6.74 -0.78 1.00 held", "Ru -5.39 -1.56 3.13 held", "Ru -6.75 -0.77 5.26", "Ru -5.43 -1.58 7.35", "Ru -8.09 1.56 1.00 held", "Ru -6.74 0.78 3.13 held", "Ru -8.10 1.56 5.27", "Ru -6.76 0.78 7.33", "Ru -4.05 -0.78 1.00 held", "Ru -2.70 -1.56 3.13 held", "Ru -4.04 -0.78 5.24", "Ru -2.68 -1.58 7.38", "Ru -5.39 -3.11 1.00 held", "Ru -4.05 0.78 3.13 held", "Ru -5.41 -3.11 5.27", "Ru -4.06 0.78 7.34", "Ru -1.35 -0.78 1.00 held", "Ru 0.00 -1.56 3.13 held", "Ru -1.35 -0.79 5.28", "Ru -0.00 -1.54 7.39", "Ru -2.70 -3.11 1.00 held", "Ru -1.35 -3.89 3.13 held", "Ru -2.69 -3.11 5.28", "Ru -1.34 -3.86 7.31", "Ru 0.00 -3.11 1.00 held", "Ru -8.09 -1.56 3.13 held", "Ru 0.00 -3.11 5.26", "Ru -8.10 -1.56 7.38", "S -8.70 -2.73 9.34", "C -10.13 -2.02 10.29", "C -9.69 -1.11 11.44", "C -10.91 -0.67 12.26", "C -10.58 0.25 13.44", "C -11.83 0.64 14.24", "C -11.54 1.54 15.45", "C -12.80 1.94 16.22", "C -12.52 2.82 17.44", "C -13.78 3.22 18.20", "C -13.51 4.10 19.42", "C -14.79 4.51 20.16", "C -14.52 5.38 21.39", "H -10.69 -2.90 10.65", "H -10.81 -1.46 9.61", "H -9.16 -0.24 11.03", "H -8.97 -1.65 12.09", "H -11.63 -0.17 11.59", "H -11.43 -1.57 12.65", "H -9.86 -0.25 14.11", "H -10.08 1.16 13.08", "H -12.55 1.15 13.58", "H -12.34 -0.28 14.59", "H -11.02 2.45 15.11", "H -10.84 1.02 16.13", "H -13.33 1.02 16.55", "H -13.50 2.46 15.54", "H -11.83 2.29 18.13", "H -11.98 3.73 17.11", "H -14.33 2.31 18.51", "H -14.47 3.76 17.51", "H -12.96 5.01 19.11", "H -12.84 3.56 20.12", "H -15.34 3.61 20.46", "H -15.45 5.06 19.46", "H -13.96 6.29 21.12", "H -13.93 4.83 22.14", "H -15.46 5.70 21.87", "S -4.10 -0.78 9.04", "C -4.35 -0.65 10.87", "C -5.56 0.19 11.23", "C -5.52 0.55 12.72", "C -6.67 1.44 13.19", "C -6.52 1.83 14.66", "C -7.64 2.73 15.18", "C -7.45 3.12 16.65", "C -8.57 4.01 17.19", "C -8.36 4.41 18.66", "C -9.49 5.28 19.22", "C -9.28 5.68 20.68", "C -10.44 6.50 21.24", "H -3.42 -0.19 11.25", "H -4.42 -1.68 11.24", "H -6.49 -0.35 10.97", "H -5.57 1.11 10.61", "H -5.50 -0.38 13.32", "H -4.56 1.07 12.93", "H -6.72 2.34 12.55", "H -7.64 0.91 13.03", "H -6.47 0.92 15.28", "H -5.55 2.35 14.79", "H -8.61 2.22 15.06", "H -7.70 3.64 14.56", "H -6.48 3.64 16.76", "H -7.38 2.21 17.26", "H -8.64 4.93 16.57", "H -9.54 3.49 17.08", "H -7.40 4.94 18.76", "H -8.27 3.49 19.27", "H -10.45 4.74 19.12", "H -9.59 6.19 18.60", "H -8.34 6.25 20.77", "H -9.14 4.77 21.29", "H -11.38 5.93 21.21", "H -10.59 7.42 20.65", "H -10.26 6.80 22.28"]}, "run_times": ["rev-vdW-DF2 relaxation of a molecule in VASP, with the learned potential PET-MAD-S choosing the steps, 2 runs (39 atoms): 254 to 431 s each on 32 vCPUs (AMD EPYC).", "single points of a molecule in VASP, in rev-vdW-DF2, optB88-vdW, BEEF-vdW (39 atoms): 370 s on 32 vCPUs (AMD EPYC).", "single points of a molecule in VASP, in r²SCAN+rVV10 (39 atoms): 375 s on 32 vCPUs (AMD EPYC).", "rev-vdW-DF2 relaxation of a molecule in VASP, with the learned potential PET-MAD-S choosing the steps (2 atoms): 160 s on 8 vCPUs (AMD EPYC).", "single points of a molecule in VASP, in rev-vdW-DF2, optB88-vdW, BEEF-vdW (2 atoms): 206 s on 8 vCPUs (AMD EPYC).", "single points of a molecule in VASP, in r²SCAN+rVV10 (2 atoms): 183 s on 8 vCPUs (AMD EPYC).", "search over packings with the learned potential PET-MAD-S and D3, 2 runs (50 to 54 atoms): 147 to 156 s each on 16 vCPUs (Intel Xeon).", "rev-vdW-DF2 relaxation in VASP, with the learned potential PET-MAD-S choosing the steps, 11 runs (12 to 50 atoms): 894 to 15,939 s each on 16 vCPUs (AMD EPYC, Intel Xeon).", "single points in VASP, in rev-vdW-DF2, optB88-vdW, BEEF-vdW, 5 runs (12 to 50 atoms): 1,939 to 6,233 s each on 16 vCPUs (AMD EPYC).", "single points in VASP, in r²SCAN+rVV10, 6 runs (12 to 104 atoms): 1,396 to 9,622 s each on 32 vCPUs (AMD EPYC, Intel Xeon).", "single points in VASP, in rev-vdW-DF2, with spin (50 atoms): 1,101 s on 16 vCPUs (AMD EPYC).", "search over packings with the learned potential PET-MAD-S and D3 (104 atoms): 537 s on 32 vCPUs (AMD EPYC).", "rev-vdW-DF2 relaxation in VASP, with the learned potential PET-MAD-S choosing the steps, 8 runs (54 to 104 atoms): 843 to 28,130 s each on 32 vCPUs (AMD EPYC, Intel Xeon).", "single points in VASP, in rev-vdW-DF2, optB88-vdW, BEEF-vdW, 3 runs (54 to 104 atoms): 2,445 to 4,511 s each on 32 vCPUs (AMD EPYC).", "single points in VASP, in rev-vdW-DF2, with spin, 2 runs (54 to 104 atoms): 573 to 2,050 s each on 32 vCPUs (AMD EPYC)."]}